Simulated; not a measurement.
{"material": "Pa-3 PdAs₂(111) on P-3m1 SrZn₂As₂(0001)", "family": "metals on semiconductors and insulators", "design": {"substrate": "SrZn2As2", "film": "PdAs2", "fit": 1}, "method": "One abrupt interface between two stoichiometric slabs in vacuum, at 0 K, with the film strained to the substrate. Indices are on the axes of each space group's standard setting. Each crystal was relaxed beforehand in r²SCAN+rVV10 in VASP. The learned potential PET-MAD ranked its faces and endings, and with D3 chose the arrangement, and but for magnetic metals and some other magnets set the film's thinning and inner displacements and each slab's far face, which DFT holds as they are. r²SCAN+rVV10 in our DFT code (PAW, 480 eV, dipole correction) relaxed up to 6 Å on each side of the interface, and the same atoms of each slab alone, for up to three pairs of endings. The values are those of the pair with the highest work of separation less the cost of its two cuts, which is the potential's less what the bare slabs gain in DFT. Band edges are those of the unstrained bulk crystals in HSE06, plus any spin–orbit shift from r²SCAN in VASP, lined up by the atoms' potentials in each slab's middle, and followed to the interface along any field there.", "check_against_measurements": {"summary": "The barriers were compared with published measurements on 249 pairs, whatever face was measured and with a pair's two barriers related by its measured gap, and were 0.45 eV off for electrons and 0.53 for holes (root mean square), with the largest misses on wide gaps. Their differences between two substrates under one metal beat predicting none, though for electrons only narrowly without the gaps of over 5 eV, but those between two metals on one substrate didn't: they were 0.44 eV off against 0.38, though 70% of those measured at 0.2 eV or more had the right sign. The works were compared with those of 62 pairs, mostly from liquid drops on ceramics or glass and then raised by 28% (the median by which the solid metals' calculated surface energies exceed their liquids' measured surface tensions), and were 0.76 J/m² too high on average, most of all on nitrides, SiC and diamond, and their differences were worse than predicting none (1.04 against 0.54 J/m²). The dipole is unchecked. Where two metals' barriers were calculated to differ by 0.65 eV or more, the measured difference was typically a third of that, so a ranking of metals is the calculation's, and may not hold in real contacts. The 25 electron barriers that were calculated at 0.6 eV or less, with 1.5 eV or more for holes, were 0.5 eV too low on average. About a fifth of the library was added after this comparison: most of its magnets, ordered alloys and semimetals, every crystal of over 24 atoms, and those with Pr, Nd or a noble gas. Eleven electron barriers with those metals, seven of them Cr's, were then 0.77 eV off, or 0.43 without Cr on BN, which was 2.2 eV too low. Three more were stopped unfinished.", "properties": {"electron barrier": {"bar": "missed, with an error in a change of substrate of 0.63 eV, against a bar of 0.40 and 1.31 for predicting no change", "least_change_taken_as_resolved": "0.65 eV"}, "hole barrier": {"bar": "missed, with an error in a change of substrate of 0.80 eV, against a bar of 0.40 and 1.71 for predicting no change", "least_change_taken_as_resolved": "0.8 eV"}}, "failed": {"a barrier's change between two metals on one substrate": "an error of 0.44 eV, against a bar of 0.40 and 0.38 for predicting no change", "work of separation": "an error in a change of 1.04 J/m², against a bar of 0.45 and 0.54 for predicting no change"}}, "known_limit": "Against measurements of liquid metals on crystals with a gap, this method's works of separation did worse than predicting no change. They are those of ideal, clean faces, and can be many times the measured ones, above all on diamond, SiC and nitrides.", "warnings": ["Nothing tests how far the two crystals would react in time, or whether this interface could be grown. Other faces, endings or oxygen contents can give very different values."], "substrate": {"formula": "SrZn2As2", "space_group": "P-3m1", "lattice_lengths_A": [4.202, 4.202, 7.247], "face": "(0001)", "cells_in_the_ending": 1, "outer_planes_before_relaxing": "Zn, As at 0.7 Å, Sr at 2.7 Å", "on_the_relaxed_bare_face": "each element's outermost atom lies at a depth of 0.0 Å for Zn, 0.3 Å for As and 2.5 Å for Sr", "hse06_gap_eV": 1.09, "r2scan_rvv10_gap_without_spin_orbit_coupling_eV": 0.73, "spin_orbit_coupling_included": true, "bare_ionisation_energy_eV": 4.71, "bare_electron_affinity_eV": 3.62}, "film": {"formula": "PdAs2", "space_group": "Pa-3", "lattice_lengths_A": [6.01, 6.01, 6.01], "face": "(111)", "cells_in_the_ending": 1, "outer_planes_before_relaxing": "As, Pd₄ at 0.5 Å, As at 1.0 Å, As₃ at 1.9 Å", "on_the_relaxed_bare_face": "each element's outermost atom lies at a depth of 0.0 Å for As and 0.6 Å for Pd", "note": "The lattice lengths are the unstrained crystal's, and the bare levels the strained film's.", "bare_work_function_eV": 4.51}, "fit": "1 cell of PdAs₂(111) on 4 of SrZn₂As₂(0001), with [1-10] along [11-20], in 61.2 Å² and 128 atoms; the film is strained by −1.1% and −1.1% in the plane and +1.1% along its normal", "values": {"electron_barrier_eV": 0.61, "hole_barrier_eV": 0.48, "work_of_separation_J_per_m2": 1.37, "shortest_distance_across_A": 2.44, "interface_dipole_eV": 0.28}, "standard_errors": {}, "definitions": {"electron_barrier_eV": "The substrate's conduction edge less the Fermi level.", "hole_barrier_eV": "The Fermi level less the substrate's valence edge.", "work_of_separation_J_per_m2": "The energy to part the interface into two relaxed slabs, with the film still strained.", "shortest_distance_across_A": "The shortest distance between an atom of the substrate and one of the film.", "interface_dipole_eV": "How far joining raises the film's levels against the substrate's, from where a common vacuum level puts them."}, "search": ["the learned potential PET-MAD, with D3's dispersion, relaxed 48 placings of 3 pairs of endings, and has a work of separation of 1.49 J/m² for this one", "SrZn₂As₂ ends, before relaxing and in one cell of its face, in Zn, As at 0.7 Å, Sr at 2.7 Å", "PdAs₂ ends, before relaxing and in one cell of its face, in As, Pd₄ at 0.5 Å, As at 1.0 Å, As₃ at 1.9 Å"], "other_endings": ["in the same DFT with PdAs₂ ending in As₃, As at 0.8 Å, Pd₄ at 1.3 Å, As at 1.9 Å, which ranks 0.31 J/m² behind: electron barrier 0.97 eV, hole barrier 0.12 eV, dipole +0.20 eV and work of separation 1.15 J/m², with a bare work function of 4.79 eV for PdAs₂ and As–Zn nearest across (its joined cell's furthest atom, of Zn, moved 1.33 Å; less sure, for charge in r²SCAN's own bands, a rearranged joined cell and a rearranged bare slab)", "in the same DFT with PdAs₂ ending in As₃, As₃ at 0.8 Å, As at 1.6 Å, Pd₄ at 2.1 Å, which ranks 0.65 J/m² behind: electron barrier 1.00 eV, hole barrier 0.09 eV, dipole +0.33 eV and work of separation 0.71 J/m², with a bare work function of 4.95 eV for PdAs₂ and As–Zn nearest across (its joined cell's furthest atom, of As, moved 1.46 Å; less sure, for charge in r²SCAN's own bands and a rearranged joined cell)"], "bonding": "shortest distance across 2.44 Å (As–Zn, the film's atom first); contacts within 1.17 times their covalent radii and 0.7 Å of both atoms' shortest: As–Zn 1.6 per nm² at 2.44 Å, Pd–As 6.5 per nm² at 2.54–2.60 Å, Pd–Zn 11.4 per nm² at 2.69–3.01 Å", "structure": {"cell_A": [[8.404, 0.0, 0.0], [-4.202, 7.278, 0.0], [0.0, 0.0, 56.0]], "symbols": "Zn As Sr As Zn Zn As Sr As Zn Zn As Sr As Zn Zn As Sr As Zn Zn As Sr As Zn Zn As Sr As Zn Zn As Sr As Zn Zn As Sr As Zn Zn As Sr As Zn Zn As Sr As Zn Zn As Sr As Zn Zn As Sr As Zn Zn As Sr As Zn Zn As Sr As Zn Zn As Sr As Zn Zn As Sr As Zn As As As As As As As Pd Pd Pd Pd As As As As As As As As Pd Pd Pd Pd As As As As As As As As Pd Pd Pd Pd As As As As As As As As Pd Pd Pd Pd As", "substrate_atoms": 80, "positions_from_the_learned_potential_A": [[2.1, 1.21, 7.32], [-0.0, 2.43, 7.67], [0.0, 0.0, 9.77], [2.1, 1.21, 11.74], [-0.0, 2.43, 12.46], [2.1, 1.21, 14.33], [-0.0, 2.43, 15.05], [0.0, 0.0, 17.02], [2.1, 1.21, 18.99], [-0.0, 2.43, 19.71], [2.1, 1.21, 21.58], [-0.0, 2.43, 22.3], [0.0, 0.0, 24.27], [2.1, 1.21, 26.24], [-0.0, 2.43, 26.96], [2.1, 1.21, 28.82], [-0.0, 2.42, 29.54], [4.2, 7.28, 31.46], [2.03, 1.18, 33.47], [0.0, 2.52, 34.24], [-0.0, 4.85, 7.32], [-2.1, 6.06, 7.67], [-2.1, 3.64, 9.77], [-0.0, 4.85, 11.74], [-2.1, 6.07, 12.46], [-0.0, 4.85, 14.33], [-2.1, 6.07, 15.05], [-2.1, 3.64, 17.02], [-0.0, 4.85, 18.99], [-2.1, 6.07, 19.71], [-0.0, 4.85, 21.58], [-2.1, 6.07, 22.3], [-2.1, 3.64, 24.27], [-0.0, 4.85, 26.24], [-2.1, 6.07, 26.96], [-0.0, 4.85, 28.82], [-2.1, 6.06, 29.55], [-2.08, 3.64, 31.51], [0.01, 4.87, 33.5], [-2.08, 6.09, 34.26], [6.3, 1.21, 7.32], [4.2, 2.43, 7.67], [4.2, 0.0, 9.77], [6.3, 1.21, 11.74], [4.2, 2.43, 12.46], [6.3, 1.21, 14.33], [4.2, 2.43, 15.05], [-0.0, 7.28, 17.02], [6.3, 1.21, 18.99], [4.2, 2.43, 19.71], [6.3, 1.21, 21.58], [4.2, 2.43, 22.3], [-0.0, 7.28, 24.27], [6.3, 1.21, 26.24], [4.2, 2.43, 26.96], [6.3, 1.21, 28.82], [4.2, 2.43, 29.56], [-0.0, 7.26, 31.48], [6.36, 1.17, 33.48], [4.19, 2.28, 33.73], [4.2, 4.85, 7.32], [2.1, 6.06, 7.67], [2.1, 3.64, 9.77], [4.2, 4.85, 11.74], [2.1, 6.07, 12.46], [4.2, 4.85, 14.33], [2.1, 6.07, 15.05], [2.1, 3.64, 17.02], [4.2, 4.85, 18.99], [2.1, 6.07, 19.71], [4.2, 4.85, 21.58], [2.1, 6.07, 22.3], [2.1, 3.64, 24.27], [4.2, 4.85, 26.24], [2.1, 6.07, 26.96], [4.2, 4.85, 28.82], [2.1, 6.06, 29.54], [2.07, 3.65, 31.51], [4.2, 4.87, 33.55], [2.07, 6.12, 34.33], [1.21, 3.46, 48.68], [5.53, 0.57, 48.67], [-2.54, 5.75, 48.68], [2.04, 5.64, 47.75], [3.22, 0.2, 47.76], [-1.06, 3.95, 47.75], [-0.0, 0.84, 47.32], [-0.0, 5.69, 46.29], [6.28, 1.95, 46.57], [4.3, 5.72, 46.57], [2.03, 2.12, 46.57], [4.2, 3.26, 46.02], [-2.14, 5.8, 45.1], [0.97, 3.78, 45.1], [5.36, 0.21, 45.1], [2.08, 0.81, 44.37], [-1.02, 2.65, 44.37], [3.14, 6.33, 44.37], [4.2, 3.26, 43.54], [-0.0, 0.84, 42.99], [2.1, 4.48, 43.0], [4.2, 0.84, 42.99], [-2.1, 4.48, 42.99], [-0.0, 5.69, 42.45], [6.31, 0.92, 41.64], [-3.23, 6.26, 41.64], [1.12, 2.61, 41.64], [6.29, 3.18, 40.83], [3.22, 5.13, 40.83], [3.08, 1.49, 40.84], [0.01, 5.69, 40.03], [4.18, 3.26, 39.48], [-2.09, 6.91, 39.5], [-0.01, 3.26, 39.49], [2.11, 6.9, 39.47], [0.01, 0.85, 38.9], [2.07, 3.34, 38.07], [5.18, 1.41, 38.1], [5.32, 5.07, 38.16], [2.03, 5.66, 37.27], [3.24, 0.17, 37.29], [-1.11, 3.91, 37.33], [0.06, 0.8, 36.46], [-0.05, 5.64, 35.94], [6.4, 2.05, 35.96], [4.21, 5.69, 35.99], [2.13, 2.0, 35.96], [4.25, 3.28, 35.91]], "relaxed_positions_A": [[2.1, 1.21, 7.32], [-0.0, 2.43, 7.67], [0.0, 0.0, 9.77], [2.1, 1.21, 11.74], [0.0, 2.43, 12.46], [2.1, 1.21, 14.33], [0.0, 2.43, 15.05], [0.0, 0.0, 17.02], [2.1, 1.21, 18.99], [0.0, 2.43, 19.71], [2.1, 1.21, 21.58], [0.0, 2.43, 22.3], [0.0, 0.0, 24.27], [2.1, 1.21, 26.24], [0.0, 2.43, 26.96], [2.1, 1.21, 28.82], [0.0, 2.43, 29.54], [4.2, 7.29, 31.49], [2.04, 1.19, 33.46], [0.02, 2.55, 34.23], [-0.0, 4.85, 7.32], [-2.1, 6.06, 7.67], [-2.1, 3.64, 9.77], [0.0, 4.85, 11.74], [-2.1, 6.07, 12.46], [0.0, 4.85, 14.33], [-2.1, 6.07, 15.05], [-2.1, 3.64, 17.02], [0.0, 4.85, 18.99], [-2.1, 6.07, 19.71], [0.0, 4.85, 21.58], [-2.1, 6.07, 22.3], [-2.1, 3.64, 24.27], [0.0, 4.85, 26.24], [-2.1, 6.07, 26.96], [0.0, 4.85, 28.82], [-2.1, 6.07, 29.54], [-2.09, 3.66, 31.5], [-0.01, 4.91, 33.49], [-2.11, 6.08, 34.32], [6.3, 1.21, 7.32], [4.2, 2.43, 7.67], [4.2, 0.0, 9.77], [6.3, 1.21, 11.74], [4.2, 2.43, 12.46], [6.3, 1.21, 14.33], [4.2, 2.43, 15.05], [0.0, 7.28, 17.02], [6.3, 1.21, 18.99], [4.2, 2.43, 19.71], [6.3, 1.21, 21.58], [4.2, 2.43, 22.3], [0.0, 7.28, 24.27], [6.3, 1.21, 26.24], [4.2, 2.43, 26.96], [6.3, 1.21, 28.82], [4.2, 2.43, 29.55], [0.0, 7.28, 31.49], [6.35, 1.21, 33.49], [4.18, 2.33, 33.83], [4.2, 4.85, 7.32], [2.1, 6.06, 7.67], [2.1, 3.64, 9.77], [4.2, 4.85, 11.74], [2.1, 6.07, 12.46], [4.2, 4.85, 14.33], [2.1, 6.07, 15.05], [2.1, 3.64, 17.02], [4.2, 4.85, 18.99], [2.1, 6.07, 19.71], [4.2, 4.85, 21.58], [2.1, 6.07, 22.3], [2.1, 3.64, 24.27], [4.2, 4.85, 26.24], [2.1, 6.07, 26.96], [4.2, 4.85, 28.82], [2.1, 6.07, 29.54], [2.08, 3.66, 31.5], [4.18, 4.88, 33.5], [2.09, 6.09, 34.3], [1.22, 3.43, 48.68], [5.54, 0.54, 48.68], [-2.53, 5.72, 48.68], [2.05, 5.61, 47.75], [3.23, 0.17, 47.76], [-1.05, 3.92, 47.75], [0.01, 0.81, 47.32], [0.01, 5.66, 46.29], [6.29, 1.93, 46.58], [4.3, 5.69, 46.58], [2.04, 2.09, 46.58], [4.21, 3.23, 46.02], [-2.13, 5.77, 45.1], [0.98, 3.75, 45.1], [5.37, 0.18, 45.1], [2.09, 0.78, 44.38], [-1.02, 2.62, 44.38], [3.15, 6.3, 44.38], [4.21, 3.24, 43.54], [0.01, 0.81, 42.99], [2.11, 4.45, 43.0], [4.21, 0.81, 42.99], [-2.09, 4.45, 42.99], [0.01, 5.66, 42.45], [6.32, 0.89, 41.64], [-3.22, 6.23, 41.64], [1.13, 2.58, 41.64], [6.29, 3.16, 40.85], [3.22, 5.09, 40.85], [3.1, 1.46, 40.86], [0.02, 5.65, 40.03], [4.18, 3.24, 39.5], [-2.04, 6.88, 39.49], [-0.02, 3.23, 39.49], [2.13, 6.87, 39.48], [0.03, 0.81, 38.93], [2.06, 3.32, 38.07], [5.15, 1.39, 38.11], [5.37, 5.02, 38.16], [2.06, 5.62, 37.28], [3.24, 0.12, 37.26], [-1.09, 3.84, 37.33], [0.03, 0.74, 36.49], [0.0, 5.58, 35.95], [6.38, 1.95, 35.97], [4.24, 5.62, 35.99], [2.07, 1.97, 35.94], [4.23, 3.17, 36.11]], "largest_force_eV_per_A": 0.042}, "run_times": ["structure search with the learned potential PET-MAD and D3 (128 atoms): 218 s on 16 vCPUs (AMD EPYC).", "r²SCAN+rVV10 potentials and edges of a bulk crystal in our DFT code (5 atoms): 5 s on 16 vCPUs (AMD EPYC).", "HSE06 band edges of a bulk crystal in our DFT code (5 atoms): 7 s on 16 vCPUs (AMD EPYC).", "r²SCAN+rVV10 relaxation of a slab in our DFT code, 7 runs (48 to 128 atoms): 35 to 568 s each on 16 vCPUs (AMD EPYC, Intel Xeon).", "r²SCAN+rVV10 single point of a slab in our DFT code, 3 runs (128 atoms): 283 to 639 s each on 60 vCPUs (AMD EPYC, Intel Xeon).", "r²SCAN+rVV10 single point of a slab in our DFT code, 4 runs (48 to 80 atoms): 134 to 155 s each on 16 vCPUs (AMD EPYC, Intel Xeon)."]}